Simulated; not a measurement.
{"material": "Im-3 IrAs₃(100) on Pnma MoO₃(100)", "family": "junctions of semiconductors and insulators", "design": {"substrate": "MoO3", "film": "IrAs3", "fit": 1}, "method": "One abrupt interface between two stoichiometric slabs in vacuum, at 0 K, with the film strained to the substrate. Indices are on the axes of each space group's standard setting. Each crystal was relaxed beforehand in r²SCAN+rVV10 in VASP. The learned potential PET-MAD ranked its faces and endings, and with D3 chose the arrangement, and but for magnetic metals and some other magnets set the film's thinning and inner displacements and each slab's far face, which DFT holds as they are. r²SCAN+rVV10 in our DFT code (PAW, 480 eV, dipole correction) relaxed up to 6 Å on each side of the interface, and the same atoms of each slab alone, for up to three pairs of endings. The values are those of the pair with the highest work of separation less the cost of its two cuts, which is the potential's less what the bare slabs gain in DFT. Band edges are those of the unstrained bulk crystals in HSE06, plus any spin–orbit shift from r²SCAN in VASP, lined up by the atoms' potentials in each slab's middle, and followed to the interface along any field there.", "check_against_measurements": {"summary": "The valence offsets were compared with published measurements on 103 pairs, whatever face was measured, and the conduction offsets on 40, many of them derived from measured gaps. They were 0.91 and 0.93 eV off (root mean square). Half of the valence offsets were within 0.38 eV, but 19 missed by over 1 eV, and the worst by 3.9 eV. Sorted afterwards, those with a face that is said to be made neutral by a partly filled plane, or with a warning of a field, did no better than predicting no change, and those with a gap of over 6 eV were about 1.2 eV off. The work and the dipole are unchecked. About a fifth of the library was added after this comparison: most of its magnets, ordered alloys and semimetals, every crystal of over 24 atoms, and those with Pr, Nd or a noble gas.", "properties": {"valence offset": {"bar": "missed, with a mean error in a change of 0.92 eV, against a bar of 0.35 and 1.76 for predicting no change", "least_change_taken_as_resolved": "0.95 eV"}, "conduction offset": {"bar": "missed, with a mean error in a change of 0.70 eV, against a bar of 0.35 and 1.42 for predicting no change", "least_change_taken_as_resolved": "0.95 eV"}}}, "warnings": ["Nothing tests how far the two crystals would react in time, or whether this interface could be grown. Other faces, endings or oxygen contents can give very different values."], "caution": "Some of these results are doubtful; see the notes after them.", "substrate": {"formula": "MoO3", "space_group": "Pnma", "lattice_lengths_A": [13.616, 3.687, 3.901], "face": "(100)", "cells_in_the_ending": 1, "outer_planes_before_relaxing": "O, MoO at 1.8 Å, O at 2.2 Å", "on_the_relaxed_bare_face": "each element's outermost atom lies at a depth of 0.0 Å for O and 1.7 Å for Mo", "hse06_gap_eV": 3.2, "r2scan_rvv10_gap_without_spin_orbit_coupling_eV": 2.25, "spin_orbit_coupling_included": true, "bare_ionisation_energy_eV": 9.53, "bare_electron_affinity_eV": 6.32}, "film": {"formula": "IrAs3", "space_group": "Im-3", "lattice_lengths_A": [8.492, 8.492, 8.492], "face": "(100)", "cells_in_the_ending": 1, "outer_planes_before_relaxing": "As₂, As₄ at 1.3 Å, Ir₄ at 2.1 Å, As₄ at 3.0 Å (the cut goes through a plane of As₄, and leaves it partly filled, with As₂)", "on_the_relaxed_bare_face": "each element's outermost atom lies at a depth of 0.0 Å for As and 1.6 Å for Ir", "note": "The lattice lengths are the unstrained crystal's, and the bare levels the strained film's.", "hse06_gap_eV": 0.73, "r2scan_rvv10_gap_without_spin_orbit_coupling_eV": 0.4, "spin_orbit_coupling_included": true, "bare_ionisation_energy_eV": 4.74, "bare_electron_affinity_eV": 4.01}, "fit": "1 cell of IrAs₃(100) on 5 of MoO₃(100), with [010] along [02-1], in 71.9 Å² and 216 atoms; the film is strained by +2.7% and −2.9% in the plane and +0.3% along its normal", "values": {"valence_offset_eV": 3.24, "conduction_offset_eV": 0.77, "work_of_separation_J_per_m2": 0.31, "shortest_distance_across_A": 1.85, "interface_dipole_eV": -1.54, "alignment": "a broken gap (type III), with the lower conduction edge in MoO₃ and the higher valence edge in IrAs₃"}, "standard_errors": {"valence_offset_eV": 0.2, "conduction_offset_eV": 0.2, "interface_dipole_eV": 0.2}, "definitions": {"valence_offset_eV": "The film's valence edge less the substrate's.", "conduction_offset_eV": "The film's conduction edge less the substrate's.", "work_of_separation_J_per_m2": "The energy to part the interface into two relaxed slabs, with the film still strained.", "shortest_distance_across_A": "The shortest distance between an atom of the substrate and one of the film.", "interface_dipole_eV": "How far joining raises the film's levels against the substrate's, from where a common vacuum level puts them.", "standard_errors": "Rough allowances for tied endings, a field in a slab, charge in r²SCAN's bands or a semimetal's gap on the k-mesh. They aren't statistical, and leave out the method's own error."}, "search": ["the learned potential PET-MAD, with D3's dispersion, relaxed 32 placings, and has a work of separation of 0.50 J/m² for this one", "MoO₃ ends, before relaxing and in one cell of its face, in O, MoO at 1.8 Å, O at 2.2 Å", "IrAs₃ ends, before relaxing and in one cell of its face, in As₂, As₄ at 1.3 Å, Ir₄ at 2.1 Å, As₄ at 3.0 Å (the cut goes through a plane of As₄, and leaves it partly filled, with As₂)"], "other_endings": [], "bonding": "shortest distance across 1.85 Å (As–O, the film's atom first); contacts within 1.17 times their covalent radii and 0.7 Å of both atoms' shortest: As–O 2.8 per nm² at 1.85–1.89 Å", "structure": {"cell_A": [[-7.374, 3.901, 0.0], [-3.687, -7.803, 0.0], [0.0, 0.0, 60.48]], "symbols": "O Mo O O O O Mo O O Mo O O O O Mo O O Mo O O O O Mo O O Mo O O O O Mo O O Mo O O O O Mo O O Mo O O O O Mo O O Mo O O O O Mo O O Mo O O O O Mo O O Mo O O O O Mo O O Mo O O O O Mo O O Mo O O O O Mo O O Mo O O O O Mo O O Mo O O O O Mo O O Mo O O O O Mo O O Mo O O O O Mo O As As As As As As Ir Ir Ir Ir As As As As As As As As As As As As Ir Ir Ir Ir As As As As As As As As As As As As Ir Ir Ir Ir As As As As As As As As As As As As Ir Ir Ir Ir As As As As As As As As As As As As Ir Ir Ir Ir As As As As As As As As As As As As Ir Ir Ir Ir As As As As As As", "substrate_atoms": 120, "positions_from_the_learned_potential_A": [[-6.45, -3.79, 6.98], [-6.45, -3.62, 8.63], [-6.46, -1.89, 8.85], [-4.61, -3.92, 9.18], [-6.46, 0.0, 11.01], [-4.61, -2.02, 11.31], [-4.61, -0.29, 11.54], [-4.61, -0.13, 13.21], [-6.45, -2.08, 13.8], [-6.45, -2.25, 15.47], [-6.45, -0.08, 15.69], [-4.61, -1.95, 16.0], [-6.45, -1.95, 17.82], [-4.61, -3.82, 18.12], [-4.61, -1.65, 18.35], [-4.61, -1.82, 20.01], [-6.45, -3.77, 20.61], [-6.44, -3.62, 22.27], [-6.44, -1.88, 22.51], [-4.61, -3.92, 22.84], [-6.46, 0.01, 24.63], [-4.6, -2.03, 24.91], [-4.61, -0.32, 24.99], [-4.7, -0.11, 26.78], [-6.45, 0.11, 6.98], [-6.45, 0.28, 8.63], [-6.46, 2.02, 8.85], [-4.61, -0.02, 9.18], [-10.14, -3.9, 11.01], [-4.61, 1.88, 11.31], [-8.3, -4.19, 11.54], [-8.3, -4.04, 13.21], [-6.45, 1.82, 13.8], [-6.45, 1.65, 15.47], [-10.14, -3.98, 15.69], [-4.61, 1.95, 16.0], [-6.45, 1.95, 17.82], [-4.61, 0.08, 18.12], [-4.61, 2.25, 18.35], [-4.61, 2.08, 20.01], [-6.45, 0.13, 20.61], [-6.48, 0.29, 22.26], [-6.44, 2.03, 22.52], [-4.61, 0.02, 22.91], [-10.14, -3.9, 24.83], [-4.6, 1.94, 25.05], [-8.28, -4.12, 25.11], [-8.0, -3.98, 26.9], [-2.77, -3.79, 6.98], [-2.77, -3.62, 8.63], [-2.77, -1.89, 8.85], [-8.3, -0.02, 9.18], [-2.77, 0.0, 11.01], [-8.3, 1.88, 11.31], [-0.92, -0.29, 11.54], [-0.92, -0.13, 13.21], [-2.77, -2.08, 13.8], [-2.77, -2.25, 15.47], [-2.77, -0.08, 15.69], [-8.3, 1.95, 16.0], [-2.77, -1.95, 17.82], [-8.3, 0.08, 18.12], [-0.92, -1.65, 18.35], [-0.92, -1.82, 20.01], [-2.77, -3.77, 20.61], [-2.77, -3.61, 22.26], [-2.78, -1.87, 22.52], [-8.3, 0.01, 22.83], [-2.76, 0.01, 24.68], [-8.31, 1.87, 24.99], [-0.94, -0.3, 25.29], [-1.01, -0.2, 26.97], [-2.77, 0.11, 6.98], [-2.77, 0.28, 8.63], [-6.46, -5.79, 8.85], [-0.93, -0.02, 9.18], [-6.46, -3.9, 11.01], [-4.61, -5.92, 11.31], [-4.61, -4.19, 11.54], [-4.61, -4.04, 13.21], [-6.45, -5.99, 13.8], [-6.45, -6.15, 15.47], [-6.45, -3.98, 15.69], [-4.61, -5.85, 16.0], [-6.45, -5.85, 17.82], [-0.92, 0.08, 18.12], [-4.61, -5.55, 18.35], [-4.61, -5.72, 20.01], [-2.77, 0.13, 20.61], [-2.73, 0.28, 22.26], [-6.46, -5.78, 22.51], [-0.91, 0.01, 22.82], [-6.42, -3.91, 24.6], [-4.62, -5.97, 25.07], [-4.6, -4.22, 25.13], [-4.63, -3.91, 26.8], [-10.14, -3.79, 6.98], [-10.14, -3.62, 8.63], [-2.77, -5.79, 8.85], [-8.3, -3.92, 9.18], [-2.77, -3.9, 11.01], [-8.3, -2.02, 11.31], [-8.3, -0.29, 11.54], [-8.3, -0.13, 13.21], [-10.14, -2.08, 13.8], [-10.14, -2.25, 15.47], [-2.77, -3.98, 15.69], [-8.3, -1.95, 16.0], [-2.77, -5.85, 17.82], [-8.3, -3.82, 18.12], [-8.3, -1.65, 18.35], [-8.3, -1.82, 20.01], [-10.14, -3.77, 20.61], [-10.15, -3.61, 22.26], [-2.76, -5.78, 22.51], [-8.31, -3.9, 22.91], [-2.77, -3.94, 24.64], [-8.27, -2.02, 25.02], [-8.3, -0.25, 25.17], [-8.3, -0.06, 26.85], [-9.91, -3.6, 53.48], [-7.16, 2.16, 53.5], [-3.23, -2.2, 52.16], [-4.25, -4.38, 52.19], [-6.41, -1.89, 51.84], [-8.41, -0.79, 51.77], [-4.62, -0.44, 51.25], [-10.2, -2.3, 51.36], [-6.45, -4.23, 51.26], [-8.34, 1.58, 51.37], [-2.94, 1.21, 50.57], [-0.81, 0.01, 50.56], [-6.07, 1.4, 50.52], [-8.74, -4.09, 50.52], [-4.29, -1.56, 49.22], [-3.15, -5.03, 49.23], [-5.37, -3.82, 49.23], [-2.07, -2.78, 49.23], [-8.74, -4.07, 48.05], [-6.11, 1.39, 48.05], [-0.82, 0.01, 47.96], [-2.96, 1.21, 47.96], [-10.19, -2.32, 47.13], [-4.66, -0.36, 47.13], [-8.35, 1.59, 47.13], [-6.5, -4.26, 47.13], [-8.49, -0.74, 46.3], [-6.35, -1.94, 46.3], [-4.27, -4.47, 46.23], [-3.2, -2.11, 46.23], [-9.85, -3.5, 45.0], [-4.99, 0.83, 45.0], [-7.24, 2.06, 45.0], [-7.6, -4.74, 45.0], [-3.2, -2.11, 43.77], [-4.27, -4.47, 43.77], [-6.35, -1.94, 43.71], [-8.49, -0.74, 43.71], [-4.66, -0.37, 42.87], [-10.19, -2.32, 42.87], [-6.5, -4.27, 42.87], [-8.34, 1.59, 42.88], [-2.96, 1.21, 42.04], [-0.82, 0.02, 42.04], [-6.12, 1.38, 41.97], [-8.73, -4.07, 41.97], [-4.32, -1.55, 40.75], [-3.14, -5.03, 40.75], [-5.4, -3.79, 40.75], [-2.07, -2.79, 40.75], [-8.73, -4.06, 39.52], [-6.12, 1.38, 39.51], [-0.82, 0.01, 39.45], [-2.96, 1.21, 39.45], [-10.19, -2.32, 38.62], [-4.66, -0.36, 38.62], [-8.35, 1.59, 38.62], [-6.5, -4.26, 38.62], [-8.49, -0.74, 37.79], [-6.35, -1.94, 37.79], [-4.27, -4.47, 37.72], [-3.2, -2.11, 37.72], [-9.85, -3.5, 36.49], [-4.99, 0.83, 36.49], [-7.24, 2.06, 36.49], [-7.6, -4.74, 36.49], [-3.2, -2.11, 35.26], [-4.27, -4.47, 35.26], [-6.35, -1.94, 35.19], [-8.49, -0.74, 35.19], [-4.66, -0.37, 34.36], [-10.19, -2.32, 34.36], [-6.5, -4.27, 34.36], [-8.34, 1.59, 34.36], [-2.96, 1.2, 33.54], [-0.82, 0.02, 33.51], [-6.1, 1.4, 33.47], [-8.72, -4.06, 33.42], [-4.33, -1.56, 32.25], [-3.18, -5.01, 32.29], [-5.42, -3.78, 32.25], [-2.11, -2.76, 32.27], [-8.77, -4.08, 30.91], [-6.13, 1.4, 31.02], [-0.84, 0.02, 30.91], [-2.98, 1.19, 30.95], [-10.22, -2.23, 30.25], [-4.67, -0.38, 30.14], [-8.4, 1.55, 30.24], [-6.5, -4.3, 30.09], [-8.42, -0.79, 29.71], [-6.45, -1.92, 29.66], [-4.21, -4.35, 29.38], [-3.19, -2.13, 29.23], [-5.31, 0.96, 28.16], [-7.1, -5.29, 27.93]], "relaxed_positions_A": [[-6.45, -3.79, 6.98], [-6.45, -3.62, 8.63], [-6.46, -1.89, 8.85], [-4.61, -3.92, 9.18], [-6.46, 0.0, 11.01], [-4.61, -2.02, 11.31], [-4.61, -0.29, 11.54], [-4.61, -0.13, 13.21], [-6.45, -2.08, 13.8], [-6.45, -2.25, 15.47], [-6.45, -0.08, 15.69], [-4.61, -1.95, 16.0], [-6.45, -1.95, 17.82], [-4.61, -3.82, 18.12], [-4.61, -1.65, 18.35], [-4.61, -1.82, 20.01], [-6.45, -3.77, 20.61], [-6.45, -3.59, 22.27], [-6.44, -1.86, 22.48], [-4.61, -3.89, 22.79], [-6.45, -0.01, 24.56], [-4.6, -1.98, 24.97], [-4.61, -0.23, 25.02], [-4.73, -0.05, 26.8], [-6.45, 0.11, 6.98], [-6.45, 0.28, 8.63], [-6.46, 2.02, 8.85], [-4.61, -0.02, 9.18], [-10.14, -3.9, 11.01], [-4.61, 1.88, 11.31], [-8.3, -4.19, 11.54], [-8.3, -4.04, 13.21], [-6.45, 1.82, 13.8], [-6.45, 1.65, 15.47], [-10.14, -3.98, 15.69], [-4.61, 1.95, 16.0], [-6.45, 1.95, 17.82], [-4.61, 0.08, 18.12], [-4.61, 2.25, 18.35], [-4.61, 2.08, 20.01], [-6.45, 0.13, 20.61], [-6.48, 0.31, 22.27], [-6.45, 2.04, 22.49], [-4.61, 0.04, 22.87], [-10.14, -3.92, 24.66], [-4.59, 2.0, 25.05], [-8.29, -4.0, 25.11], [-8.02, -3.96, 26.91], [-2.77, -3.79, 6.98], [-2.77, -3.62, 8.63], [-2.77, -1.89, 8.85], [-8.3, -0.02, 9.18], [-2.77, 0.0, 11.01], [-8.3, 1.88, 11.31], [-0.92, -0.29, 11.54], [-0.92, -0.13, 13.21], [-2.77, -2.08, 13.8], [-2.77, -2.25, 15.47], [-2.77, -0.08, 15.69], [-8.3, 1.95, 16.0], [-2.77, -1.95, 17.82], [-8.3, 0.08, 18.12], [-0.92, -1.65, 18.35], [-0.92, -1.82, 20.01], [-2.77, -3.77, 20.61], [-2.77, -3.59, 22.27], [-2.78, -1.86, 22.49], [-8.3, 0.02, 22.77], [-2.77, -0.02, 24.59], [-8.32, 1.86, 24.96], [-0.92, -0.22, 25.22], [-0.94, -0.16, 26.89], [-2.77, 0.11, 6.98], [-2.77, 0.28, 8.63], [-6.46, -5.79, 8.85], [-0.93, -0.02, 9.18], [-6.46, -3.9, 11.01], [-4.61, -5.92, 11.31], [-4.61, -4.19, 11.54], [-4.61, -4.04, 13.21], [-6.45, -5.99, 13.8], [-6.45, -6.15, 15.47], [-6.45, -3.98, 15.69], [-4.61, -5.85, 16.0], [-6.45, -5.85, 17.82], [-0.92, 0.08, 18.12], [-4.61, -5.55, 18.35], [-4.61, -5.72, 20.01], [-2.77, 0.13, 20.61], [-2.74, 0.31, 22.27], [-6.45, -5.77, 22.48], [-0.92, 0.01, 22.79], [-6.42, -3.92, 24.54], [-4.63, -5.96, 25.02], [-4.61, -4.18, 25.12], [-4.65, -3.96, 26.8], [-10.14, -3.79, 6.98], [-10.14, -3.62, 8.63], [-2.77, -5.79, 8.85], [-8.3, -3.92, 9.18], [-2.77, -3.9, 11.01], [-8.3, -2.02, 11.31], [-8.3, -0.29, 11.54], [-8.3, -0.13, 13.21], [-10.14, -2.08, 13.8], [-10.14, -2.25, 15.47], [-2.77, -3.98, 15.69], [-8.3, -1.95, 16.0], [-2.77, -5.85, 17.82], [-8.3, -3.82, 18.12], [-8.3, -1.65, 18.35], [-8.3, -1.82, 20.01], [-10.14, -3.77, 20.61], [-10.14, -3.6, 22.27], [-2.77, -5.77, 22.48], [-8.3, -3.87, 22.85], [-2.79, -3.97, 24.59], [-8.28, -2.01, 25.02], [-8.31, -0.13, 25.19], [-8.33, -0.05, 26.86], [-9.92, -3.58, 53.54], [-7.16, 2.18, 53.56], [-3.24, -2.18, 52.23], [-4.26, -4.36, 52.25], [-6.42, -1.88, 51.9], [-8.42, -0.77, 51.83], [-4.63, -0.42, 51.32], [-10.21, -2.28, 51.43], [-6.46, -4.21, 51.33], [-8.34, 1.59, 51.43], [-2.95, 1.22, 50.63], [-0.82, 0.02, 50.62], [-6.08, 1.41, 50.59], [-8.74, -4.07, 50.58], [-4.3, -1.54, 49.28], [-3.15, -5.01, 49.29], [-5.38, -3.8, 49.29], [-2.08, -2.76, 49.3], [-8.74, -4.05, 48.11], [-6.12, 1.41, 48.11], [-0.83, 0.03, 48.02], [-2.97, 1.23, 48.03], [-10.2, -2.3, 47.19], [-4.66, -0.35, 47.19], [-8.35, 1.6, 47.19], [-6.51, -4.25, 47.19], [-8.5, -0.72, 46.36], [-6.36, -1.92, 46.36], [-4.28, -4.46, 46.29], [-3.21, -2.1, 46.29], [-9.86, -3.49, 45.06], [-5.0, 0.84, 45.06], [-7.25, 2.08, 45.06], [-7.61, -4.72, 45.06], [-3.21, -2.09, 43.84], [-4.28, -4.45, 43.83], [-6.36, -1.92, 43.77], [-8.5, -0.72, 43.77], [-4.67, -0.35, 42.93], [-10.19, -2.3, 42.94], [-6.51, -4.25, 42.93], [-8.35, 1.61, 42.94], [-2.97, 1.23, 42.11], [-0.83, 0.03, 42.1], [-6.12, 1.4, 42.03], [-8.74, -4.05, 42.04], [-4.33, -1.54, 40.81], [-3.15, -5.01, 40.81], [-5.41, -3.77, 40.81], [-2.08, -2.77, 40.81], [-8.74, -4.04, 39.58], [-6.12, 1.4, 39.58], [-0.83, 0.03, 39.51], [-2.97, 1.23, 39.51], [-10.2, -2.3, 38.68], [-4.66, -0.35, 38.68], [-8.35, 1.6, 38.68], [-6.51, -4.25, 38.68], [-8.5, -0.72, 37.85], [-6.36, -1.92, 37.85], [-4.28, -4.46, 37.78], [-3.21, -2.1, 37.78], [-9.86, -3.49, 36.55], [-5.0, 0.84, 36.55], [-7.25, 2.08, 36.55], [-7.61, -4.72, 36.55], [-3.21, -2.09, 35.32], [-4.28, -4.45, 35.32], [-6.36, -1.92, 35.25], [-8.5, -0.72, 35.25], [-4.67, -0.35, 34.42], [-10.19, -2.3, 34.42], [-6.51, -4.25, 34.42], [-8.35, 1.61, 34.42], [-2.97, 1.22, 33.59], [-0.83, 0.04, 33.58], [-6.11, 1.41, 33.52], [-8.73, -4.04, 33.47], [-4.34, -1.54, 32.3], [-3.16, -4.99, 32.34], [-5.41, -3.78, 32.3], [-2.1, -2.73, 32.31], [-8.77, -4.08, 30.97], [-6.14, 1.42, 31.07], [-0.85, 0.04, 30.97], [-2.98, 1.2, 30.98], [-10.23, -2.22, 30.29], [-4.68, -0.36, 30.18], [-8.4, 1.58, 30.27], [-6.51, -4.28, 30.13], [-8.44, -0.77, 29.71], [-6.46, -1.89, 29.76], [-4.18, -4.28, 29.48], [-3.17, -2.08, 29.17], [-5.28, 1.01, 28.21], [-7.08, -5.23, 27.94]], "largest_force_eV_per_A": 0.051}, "notes_on_the_results": {"warnings": ["Alone, the slab of IrAs₃ has states deep in its gap, as a face that isn't fully reconstructed does. Its bare levels, the dipole and the work may therefore be far from a real surface's, and so may the line-up where the crystals hardly bond.", "In r²SCAN's narrower gaps the two crystals' bands overlap, so charge that passes between them may make the offsets too small.", "Alone, the slab of IrAs₃ has rearranged, moving an atom of As by 1.4 Å. Its bare levels are that slab's, and the work is measured against it."]}, "run_times": ["structure search with the learned potential PET-MAD and D3 (216 atoms): 694 s on 16 vCPUs (Intel Xeon).", "r²SCAN+rVV10 potentials and edges of a bulk crystal in our DFT code, 2 runs (16 atoms): 6 to 7 s each on 16 vCPUs (AMD EPYC).", "HSE06 band edges of a bulk crystal in our DFT code, 2 runs (16 atoms): 13 to 31 s each on 16 vCPUs (AMD EPYC, Intel Xeon).", "r²SCAN+rVV10 relaxation of a slab in our DFT code, 3 runs (96 to 216 atoms): 141 to 1,946 s each on 16 vCPUs (AMD EPYC, Intel Xeon).", "r²SCAN+rVV10 single point of a slab in our DFT code (216 atoms): 1,054 s on 60 vCPUs (Intel Xeon).", "r²SCAN+rVV10 single point of a slab in our DFT code, 2 runs (96 to 120 atoms): 167 to 169 s each on 16 vCPUs (AMD EPYC, Intel Xeon)."]}